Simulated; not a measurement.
{"property": "nucleation of a metal on a surface: a small cluster, flat against heaped", "metal": "Ru", "atoms": 3, "substrate": "Cu(100)", "series": ["Ru clusters on Cu(100), by the number of atoms", "Clusters of 3 atoms on Cu(100), by the metal", "Clusters of 3 Ru atoms, by the substrate"], "slab": "The slab was cut from the bulk crystal, and its lowest 32 atoms are held. Its cell has 80 atoms.", "method": "Plane-wave PAW DFT, with a dipole correction, a 3×3 k-mesh and 0.15 eV of Gaussian smearing, from which the energies are extrapolated to none. r²SCAN+rVV10 (cutoff 450 eV) chose the structures. RPBE (420 eV) and PBEsol (420 eV) relaxed those again wherever they give a value, with no wider search. Each of these has its own lattice constant. In the DFT code each final energy had a search for lower electronic states with collinear spins, which doesn't try every magnetic order. There is no spin–orbit, zero-point or thermal term, and no vibrations were calculated. The free atom is in each method's lowest state, which needn't be the real atom's.", "search": "The learned potentials PET-MAD-S v1.6.0 and PET-OMat-S v1.0.0 (with D3) relaxed 220 random, grown and altered starts, and any that split or came within 4.3 Å of its periodic image was dropped. r²SCAN+rVV10 at 450 eV on a 2×2 k-mesh shifted off Γ began to relax 12 of their low structures, and went on with 6, of which 2 had the full settings. A potential also chose some of the relaxations' steps, but every structure here ends on DFT's own forces (at most 0.06 eV/Å, or 0.08 in the other relaxed methods).", "definitions": "A cluster is heaped if an atom sits on top of others, or stands over 1.2 Å above one and clearly further from the slab, so an upright one counts. Any other is called flat, and can be tilted, puckered or even three-dimensional. Either may be a saddle. One under which a bond of the slab has parted counts apart, as reacted. Reactions, alloying and defects weren't searched for. But for their difference, the energies are of the lower of flat and heaped, and a positive binding is a gain.", "known_errors": "This method missed our own marks against measurements. In r²SCAN+rVV10, dimers' binding on metals had a median error of 47% (0.09 eV; always guessing the measured median gives 34%), too strong in 6 of 14, with the right sign in 10 of 11 changes over 0.1 eV. Lone atoms' binding, nearly all on metals, had a median error of 26% (0.53 eV; always guessing the measured median gives 15%), too strong in 21 of 26, with the right sign in 48 of 62 changes over 0.1 eV. Whether the flat cluster of six is the lower gave the observed wetting in 50 of 59 pairs, and wrongly said 'wets' in 9 and 'does not wet' in 0, while guessing that metals alone are wetted gets 50. No nitride, silica or passivated face was among these. A search of twice the effort from another seed, on 25 random pairs of this sort, ended over 0.1 eV lower for 8 of 129 structures and as much higher for 1 (by at most 1.2 eV, or 11% of that one's binding against free atoms). It found 6 forms that the first hadn't, and missed 3. With a denser mesh (and a metal one layer thicker) or a wider sheet, the binding per atom of 12 clusters of four against free atoms moved by at most 0.09 eV (2%). Heaped less flat moved by at most 0.11 eV (10% of its mean size), but for one case whose new search missed the lowest heap, by 2.0 eV.", "energies_eV": {"heaped less flat, for the whole cluster (positive if flat is lower)": {"r²SCAN+rVV10": 1.46, "RPBE": 1.0, "PBEsol": 1.37}, "binding per atom, against lone adatoms": {"r²SCAN+rVV10": 0.84, "RPBE": 0.86, "PBEsol": 1.0}, "binding of the last atom, against a lone adatom": {"r²SCAN+rVV10": 1.2, "RPBE": 1.19, "PBEsol": 1.38}, "energy per atom over the bulk metal": {"r²SCAN+rVV10": 1.98, "RPBE": 1.94, "PBEsol": 2.25}, "binding per atom, against free atoms": {"r²SCAN+rVV10": 4.69, "RPBE": 4.04, "PBEsol": 5.52}}, "agreement_on_the_sign": {"heaped less flat, for the whole cluster (positive if flat is lower)": "all 3 methods agree", "binding per atom, against lone adatoms": "all 3 methods agree"}, "changes_of_form": ["Of the heaped structures that r²SCAN+rVV10 followed, 3 became flat. So the one that is given may be barely stable, or a saddle."], "structures_in_r²SCAN+rVV10": {"surface_cell_ang": [[10.07, 0.0], [0.0, 10.07]], "flat": {"shape": "planar", "raised_atoms": 0, "distances_between_neighbours_ang": [2.35, 2.35], "each_atom's_nearest_in_the_slab_ang": ["Cu 2.49, Cu 2.51, Cu 2.52, Cu 2.56", "Cu 2.49, Cu 2.51, Cu 2.52, Cu 2.56", "Cu 2.54, Cu 2.54, Cu 2.57, Cu 2.57"], "heights_over_the_clean_slab's_highest_atom_but_H_ang": [1.76, 1.76, 1.77], "largest_move_of_a_slab_atom_but_H_ang": 0.13, "bader_charge_e": -0.13, "atoms'_Hirshfeld_moments_muB": [1.9, 1.9, 1.6], "moment_of_the_cell_muB": 5.7, "work_function_eV": 4.35, "binding_within_the_cluster_lifted_off_and_frozen_eV": 5.63, "binding_of_that_frozen_cluster_to_the_slab_eV": 8.44, "distance_to_its_periodic_image_ang": 7.7, "atoms_from_its_middle_ang": ["Ru 0.77 1.56 0.00", "Ru -1.56 -0.77 0.00", "Ru 0.79 -0.79 0.01"], "nearest_slab_atoms_ang": ["Cu -0.45 0.45 -1.87", "Cu -0.42 2.93 -1.74", "Cu -2.93 0.42 -1.74", "Cu 2.23 0.41 -1.71", "Cu -0.41 -2.23 -1.71", "Cu -2.92 -2.13 -1.70", "Cu 2.13 2.92 -1.70", "Cu 2.14 -2.14 -1.71"]}, "heaped": {"shape": "planar", "raised_atoms": 1, "distances_between_neighbours_ang": [2.36, 2.36, 2.41], "each_atom's_nearest_in_the_slab_ang": ["Cu 2.50, Cu 2.50, Cu 2.51, Cu 2.51", "Cu 3.95", "Cu 2.50, Cu 2.50, Cu 2.51, Cu 2.51"], "heights_over_the_clean_slab's_highest_atom_but_H_ang": [1.71, 3.74, 1.71], "largest_move_of_a_slab_atom_but_H_ang": 0.16, "bader_charge_e": -0.01, "atoms'_Hirshfeld_moments_muB": [1.6, 2.6, 1.6], "moment_of_the_cell_muB": 6.3, "work_function_eV": 4.14, "binding_within_the_cluster_lifted_off_and_frozen_eV": 6.57, "binding_of_that_frozen_cluster_to_the_slab_eV": 6.05, "distance_to_its_periodic_image_ang": 7.7, "atoms_from_its_middle_ang": ["Ru 0.01 1.21 -0.68", "Ru -0.02 0.00 1.35", "Ru 0.01 -1.21 -0.68"], "nearest_slab_atoms_ang": ["Cu -1.40 0.00 -2.35", "Cu 1.42 0.00 -2.35", "Cu -1.29 -2.56 -2.34", "Cu -1.29 2.56 -2.34", "Cu 1.31 -2.56 -2.34", "Cu 1.31 2.56 -2.34", "Cu 0.01 1.25 -4.07", "Cu 0.01 -1.25 -4.07"]}}, "lone_adatom": {"binding_against_the_free_atom_eV": {"r²SCAN+rVV10": 3.85, "RPBE": 3.18, "PBEsol": 4.52}, "in_r²SCAN+rVV10": {"each_atom's_nearest_in_the_slab_ang": ["Cu 2.44, Cu 2.44, Cu 2.44, Cu 2.44"], "heights_over_the_clean_slab's_highest_atom_but_H_ang": [1.62], "largest_move_of_a_slab_atom_but_H_ang": 0.08, "bader_charge_e": -0.03, "atoms'_Hirshfeld_moments_muB": [2.2], "moment_of_the_cell_muB": 2.2, "work_function_eV": 4.33}}, "free_atom's_unpaired_electrons": {"r²SCAN+rVV10": 4.0, "RPBE": 4.0, "PBEsol": 4.0}, "bulk_metal_cohesive_energy_eV": {"r²SCAN+rVV10": 6.67, "RPBE": 5.98, "PBEsol": 7.77}, "clean_slab_in_r²SCAN+rVV10": {"work_function_eV": 4.6}, "other_runs": "Those of the lone adatom, the clean slab and the other references are in this pair's record of two atoms, and each smaller cluster's in its own.", "run_times": ["search for a cluster's structures on the learned potential PET-MAD-S v1.6.0 (83 atoms): 750 s on 8 vCPUs (AMD EPYC).", "search for a cluster's structures on the learned potential PET-OMat-S v1.0.0 (83 atoms): 393 s on 8 vCPUs (AMD EPYC).", "r²SCAN+rVV10 points of a first look at a cluster (first steps chosen on PET-MAD-S v1.6.0, corrected to them), in the DFT code, 7 runs (83 atoms): 390 to 562 s each on 8 vCPUs (AMD EPYC).", "r²SCAN+rVV10 points of a first look at a cluster (first steps chosen on PET-OMat-S v1.0.0, corrected to them), in the DFT code, 5 runs (83 atoms): 382 to 590 s each on 8 vCPUs (AMD EPYC).", "r²SCAN+rVV10 points that relax a cluster (first steps chosen on PET-MAD-S v1.6.0, corrected to them), in the DFT code, 2 runs (83 atoms): 328 to 747 s each on 8 vCPUs (Intel Xeon).", "r²SCAN+rVV10 points that relax a cluster (first steps chosen on PET-OMat-S v1.0.0, corrected to them), in the DFT code, 3 runs (83 atoms): 1,681 to 2,468 s each on 8 vCPUs (AMD EPYC, Intel Xeon).", "r²SCAN+rVV10 points that relax a cluster, with the search for lower states (first steps chosen on PET-OMat-S v1.0.0, corrected to them), in the DFT code (83 atoms): 1,822 s on 16 vCPUs (AMD EPYC).", "r²SCAN+rVV10 points that relax a cluster, with the search for lower states (first steps chosen on PET-MAD-S v1.6.0, corrected to them), in the DFT code (83 atoms): 1,383 s on 16 vCPUs (Intel Xeon).", "RPBE points that relax a cluster, with the search for lower states (first steps chosen on PET-OMat-S v1.0.0, corrected to them), in the DFT code (83 atoms): 896 s on 16 vCPUs (AMD EPYC).", "PBEsol points that relax a cluster, with the search for lower states (first steps chosen on PET-OMat-S v1.0.0, corrected to them), in the DFT code (83 atoms): 589 s on 16 vCPUs (AMD EPYC).", "r²SCAN+rVV10 single points of a cluster lifted off its slab, with the search for lower states, in the DFT code, 2 runs (3 atoms): 211 to 235 s each on 8 vCPUs (AMD EPYC).", "RPBE points that relax a cluster, with the search for lower states (first steps chosen on PET-MAD-S v1.6.0, corrected to them), in the DFT code (83 atoms): 1,085 s on 16 vCPUs (AMD EPYC).", "PBEsol points that relax a cluster, with the search for lower states (first steps chosen on PET-MAD-S v1.6.0, corrected to them), in the DFT code (83 atoms): 802 s on 16 vCPUs (AMD EPYC)."]}